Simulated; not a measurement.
{"series": "Paramagnetic defects on a site of B in cubic BN, at the charge 0", "what_changes": "what is there (a small v is a vacancy)", "about": "These values are gathered from the members' own records, and the series may have further members that aren't given here. A pair of members is compared in the methods that have both. The methods disagree on it if two put it in opposite orders, each by more than any stated margin, and it's otherwise too close to tell if one is within that margin. Signs are counted likewise. A percentage is null where the mean size is within the margin. Agreement between methods doesn't show that they're right.", "quantities": [{"quantity": "the principal hyperfine coupling of ¹¹B, for the shell and along the axis where it's largest in HSE06, in MHz", "methods_and_checks": ["These are calculated by DFT in VASP, in HSE06, a dielectric-dependent PBE0, r²SCAN and PBEsol, all at HSE06's static structure, with no spin–orbit coupling. Even in the hybrids, a small isotropic part can be off by tens of per cent or more for that reason, as each record's tests on radicals show. Each cell has one k-point. For the same spin density a coupling goes as 1/S. Against measured couplings, HSE06's median error in size was 7% for nuclei other than transition-metal guests' own, which passed our check, and 39% for those, which missed it: d³ and d⁵ ions were too small, and the d⁷ and d⁸ ions of Co, Ni and Cu too large."], "members": [{"member": "C_B, S = 1/2", "note": "never the lowest charge", "HSE06": 20.4, "DD-PBE0": 20.3, "r²SCAN": 21.9, "PBEsol": 17.0}, {"member": "Co_B, S = 1", "HSE06": 4.5, "DD-PBE0": 4.39, "r²SCAN": 4.08, "PBEsol": 3.68}, {"member": "Cr_B, S = 3/2", "note": "a core term was replaced from the other methods", "HSE06": 8.87, "DD-PBE0": 8.89, "r²SCAN": 9.46, "PBEsol": 9.0}, {"member": "Cu_B, S = 1", "note": "the PAW file's error in its metal's a is large", "HSE06": -7.12, "DD-PBE0": -6.97, "r²SCAN": -7.97, "PBEsol": -5.38}, {"member": "Fe_B, S = 5/2", "HSE06": 4.2, "DD-PBE0": 4.24, "r²SCAN": 4.16, "PBEsol": 4.71}, {"member": "Mg_B, S = 1/2", "HSE06": -20.7, "DD-PBE0": -19.9, "r²SCAN": -17.4, "PBEsol": -10.2}, {"member": "Mn_B, S = 2", "note": "another state is close", "HSE06": 6.24, "DD-PBE0": 6.26, "r²SCAN": 6.58, "PBEsol": 6.47}, {"member": "Ni_B, S = 3/2", "note": "the PAW file's error in its metal's a is large", "HSE06": -2.56, "DD-PBE0": -2.51, "r²SCAN": -3.17, "PBEsol": -2.03}, {"member": "Si_B, S = 1/2", "note": "never the lowest charge; its spin is spread widely", "HSE06": 1.41}, {"member": "Ti_B, S = 1/2", "note": "the PAW file's error in its metal's a is large", "HSE06": 14.7, "DD-PBE0": 14.8, "r²SCAN": 16.4, "PBEsol": 15.7}, {"member": "V_B, S = 1", "HSE06": 9.85, "DD-PBE0": 9.92, "r²SCAN": 11.0, "PBEsol": 10.6}, {"member": "Zn_B, S = 1/2", "HSE06": -18.4, "DD-PBE0": -17.8, "r²SCAN": -17.1, "PBEsol": -9.96}, {"member": "v_B, S = 3/2", "HSE06": -7.01, "DD-PBE0": -6.87, "r²SCAN": -7.92, "PBEsol": -5.44}]}, {"quantity": "the principal hyperfine coupling of ¹⁴N, for the shell and along the axis where it's largest in HSE06, in MHz", "methods_and_checks": ["These are calculated by DFT in VASP, in HSE06, a dielectric-dependent PBE0, r²SCAN and PBEsol, all at HSE06's static structure, with no spin–orbit coupling. Even in the hybrids, a small isotropic part can be off by tens of per cent or more for that reason, as each record's tests on radicals show. Each cell has one k-point. For the same spin density a coupling goes as 1/S. Against measured couplings, HSE06's median error in size was 7% for nuclei other than transition-metal guests' own, which passed our check, and 39% for those, which missed it: d³ and d⁵ ions were too small, and the d⁷ and d⁸ ions of Co, Ni and Cu too large."], "members": [{"member": "C_B, S = 1/2", "note": "never the lowest charge", "HSE06": 100.0, "DD-PBE0": 99.5, "r²SCAN": 100.0, "PBEsol": 88.2}, {"member": "Co_B, S = 1", "HSE06": 10.7, "DD-PBE0": 10.6, "r²SCAN": 11.8, "PBEsol": 9.17}, {"member": "Cr_B, S = 3/2", "note": "a core term was replaced from the other methods", "HSE06": -5.2, "DD-PBE0": -5.06, "r²SCAN": -3.97, "PBEsol": -4.4}, {"member": "Cu_B, S = 1", "note": "the PAW file's error in its metal's a is large", "HSE06": 29.9, "DD-PBE0": 29.3, "r²SCAN": 30.8, "PBEsol": 22.7}, {"member": "Fe_B, S = 5/2", "HSE06": 5.62, "DD-PBE0": 5.57, "r²SCAN": 6.68, "PBEsol": 4.61}, {"member": "Mg_B, S = 1/2", "HSE06": 71.0, "DD-PBE0": 68.0, "r²SCAN": 56.7, "PBEsol": 36.7}, {"member": "Mn_B, S = 2", "note": "another state is close", "HSE06": -1.93, "DD-PBE0": -1.91, "r²SCAN": -1.32, "PBEsol": -2.24}, {"member": "Ni_B, S = 3/2", "note": "the PAW file's error in its metal's a is large", "HSE06": 13.7, "DD-PBE0": 13.6, "r²SCAN": 15.1, "PBEsol": 11.5}, {"member": "Si_B, S = 1/2", "note": "never the lowest charge; its spin is spread widely", "HSE06": 25.1}, {"member": "Ti_B, S = 1/2", "note": "the PAW file's error in its metal's a is large", "HSE06": -4.25, "DD-PBE0": -4.19, "r²SCAN": -3.59, "PBEsol": -4.0}, {"member": "V_B, S = 1", "HSE06": -4.25, "DD-PBE0": -4.15, "r²SCAN": -3.39, "PBEsol": -3.9}, {"member": "Zn_B, S = 1/2", "HSE06": 63.6, "DD-PBE0": 61.4, "r²SCAN": 56.7, "PBEsol": 35.8}, {"member": "v_B, S = 3/2", "HSE06": 39.3, "DD-PBE0": 38.6, "r²SCAN": 43.1, "PBEsol": 31.3}]}]}